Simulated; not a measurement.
{"reaction": "PtH2F4 + SiH4 → PtH3F3 + SiH3F", "what": "Exchange of ligands in the gas: F on Pt changes places with H on the Si of SiH4.", "about": "One reaction of two uncharged molecules in the gas. The first is a precursor for atomic layer or chemical vapour deposition, a fragment of one or the product of its earlier exchanges, and the other a co-reactant, etchant, by-product or radical that it may meet. Such reactions run where doses overlap, and are only analogues of those on a surface. The reaction was listed by rule, so the same pair may react faster in another way, and its molecules may never have been made. Each is taken as a monomer, though some, such as BH3 and many of Al's, dimerise. Formulas show which atoms are joined, and no multiple bonds.", "method": {"program": "PySCF 2.15.1, in Gaussian basis sets with density fitting. Elements beyond Kr have scalar-relativistic core potentials, and lighter ones no relativity.", "search": "The learned potential OrbMol-v2 searched each molecule's shapes, conformers and spins. It sought the path from random guesses with the bonds half made, and by drawing the free molecules together, and followed each saddle down on both sides. Isomers of one complex are taken to interconvert freely.", "structures": "The lowest few forms of each molecule and the lowest path's saddles were relaxed in ωB97X-D3(BJ), in def2-TZVP with def2-SVP on C and H. So were that path's intermediates, and the reactants' complex and the deepest one where the potential binds them by over 34 kJ/mol, in one whole spin. That functional also gave the harmonic vibrations (by finite differences), the dipoles, the Mayer bond orders and the Hirshfeld charges, whose free atoms are spherical, spin-restricted Hartree–Fock ones.", "energies": "Single points on those structures in def2-TZVPD, with no counterpoise correction. ωB97M-V is the main method, and each molecule has the spin that is lowest in it. Open shells are unrestricted, and so is a singlet saddle, pair's complex or molecule with a partly filled d shell, where ωB97X-D3(BJ) finds that lower. Those states were tested for stability only in that functional, from which the others start. The d⁰ molecules of Cr, Ru and Os were tested too, unless a doubt says otherwise, but are taken as open shells only where all four functionals prefer that by 8 kJ/mol or more, since exact exchange favours it. Other singlet molecules are restricted and untested. r²SCAN has no exact exchange, and usually puts barriers too low. Spin–orbit coupling is left out, but for the levels of free O, OH and halogen atoms, which are from separate first-order PBE0 runs in our DFT code.", "CCSD(T)": "On restricted Hartree–Fock orbitals with a frozen core, in def2-TZVPP, plus MP2's change on going to def2-QZVPP. It isn't extrapolated to a complete basis. Transition metals' outer s and p shells, and the d shells of Ga to Br and In to I, are correlated in these valence bases with no counterpoise correction, which overbinds their saddles and complexes (by up to 26 kJ/mol, or 39%, in a few tests in MP2).", "thermal_terms": "Ideal gases at 1 bar, of rigid rotors with unscaled harmonic vibrations, each in one conformer. The entropy of modes under about 100 cm⁻¹ is damped by Grimme's formula. All the methods share these terms."}, "known_errors": ["Against measurements on small molecules, ωB97M-V missed three of our five marks. Its reaction enthalpies are off by 7 kJ/mol on average (8%) in 27 cases with no transition metal, which passed, and by 20 (24%) in 14 with one, which missed. Its 16 rates of abstraction are off threefold on average, which passed. Its 12 other rates are off twentyfold, and their changes between like cases by 106%, which missed. The worst are its only two of transition metals: Ti(NMe2)4 with NH3 is ten million times too slow, for no known reason, and Fe(CO)4 with H2, which changes spin, 20,000 times too fast. Its 20 activation energies are off by 7 kJ/mol (42%), which missed. In that order CCSD(T), which lacks that Ti case, is off by 6%, 16%, elevenfold, eightfold and 21%. Four more cases have no calculated rate. Nearly all the rates are of silanes and germanes, and none is of Mo, W, Ru, Rh or Ir, nor of an exchange between centres, a silylation, an addition to an oxo or a transfer of O.", "In 47 random cases with a rate, most of them small, a separate search from other random starts gave one over ten times higher in 1 (2%), by 300,000 times, and over ten times lower in 2.", "DFT refines only the potential's lowest saddle for a stage, unless that fails. "], "molecules": {"PtH2F4": {"spin": "singlet", "reacting_bonds": ["Pt–F 2.10 Å, order 0.38"], "charges_e": ["Pt +0.69"], "dipole_D": 2.92, "symmetry_number": 1}, "SiH4": {"spin": "singlet", "reacting_bonds": ["Si–H 1.48 Å, order 0.96"], "charges_e": ["Si +0.29"], "dipole_D": 0.0, "symmetry_number": 12}, "PtH3F3": {"spin": "triplet", "reacting_bonds": ["Pt–H 1.55 Å, order 0.85"], "charges_e": ["Pt +0.66"], "dipole_D": 3.68, "symmetry_number": 1}, "SiH3F": {"spin": "singlet", "reacting_bonds": ["Si–F 1.61 Å, order 1.06"], "charges_e": ["Si +0.43"], "dipole_D": 1.32, "symmetry_number": 3}}, "reaction_enthalpy_at_298_K_kJ_mol": {"ωB97M-V": 134.7, "PBE0-D3(BJ)": 104.8, "r²SCAN-D4": 61.2, "CCSD(T)": 129.0, "range": "73.5 kJ/mol, 68% of their mean size", "signs": "agree"}, "of_which_zero_point_kJ_mol": 0.0, "reaction_entropy_at_298_K_J_mol_K": 26.2, "ωB97M-V_reaction_free_energy_at_1_bar_kJ_mol": {"100 °C": 125.0, "200 °C": 122.5, "300 °C": 120.1, "400 °C": 117.6}, "paths": [{"whole_spin": "singlet", "tries": 240, "path": "None was found, which doesn't show that the reaction is slow."}, {"whole_spin": "triplet", "tries": 240, "path": "None was found, which doesn't show that the reaction is slow."}], "doubts": ["An open 5d shell has strong spin–orbit coupling, which is left out, and can move these energies by tens of kJ/mol.", "Some of these results are doubtful; see the notes after them."], "notes_on_the_results": {"doubts": ["PtH3F3 didn't converge in PW6B95-D3(BJ).", "In ωB97X-D3(BJ) PtH3F3 has a singlet form at least 240 kJ/mol lower, in which a new H–H bond has formed, so it may not last."]}, "run_times": ["search over shapes, conformers and spins, with the learned potential OrbMol-v2, 4 runs (5 to 7 atoms): 13 to 41 s each on 4 vCPUs (AMD EPYC, Intel Xeon).", "ωB97X-D3(BJ) relaxations and vibrations, and single points in four functionals, in PySCF, 2 runs (7 atoms): 2,108 to 2,722 s each on 16 vCPUs (Intel Xeon).", "search for forms with the ligands in other places, with the learned potential OrbMol-v2 (7 atoms): 17 s on 4 vCPUs (AMD EPYC).", "ωB97X-D3(BJ) relaxations and vibrations, and single points in four functionals, in PySCF, 2 runs (5 atoms): 24 to 30 s each on 4 vCPUs (AMD EPYC).", "search for a reaction's path, with the learned potential OrbMol-v2, 4 runs (12 atoms): 161 to 457 s each on 16 vCPUs (AMD EPYC, Intel Xeon).", "CCSD(T) in a triple-zeta basis, and MP2 in that and a quadruple-zeta one, in PySCF, 2 runs (7 atoms): 285 to 1,316 s each on 8 vCPUs (AMD EPYC).", "CCSD(T) in a triple-zeta basis, and MP2 in that and a quadruple-zeta one, in PySCF, 2 runs (5 atoms): 18 to 38 s each on 4 vCPUs (AMD EPYC)."]}